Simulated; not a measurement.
{"property": "migration barrier, by several methods", "host": "SiGe", "host_structure": "ordered zinc-blende", "defect": "interstitial Ru", "charge": 0, "unpaired_electrons": 2, "definition": "The highest point of the lowest path that was found on which the guest can travel without end in at least one direction, counted from the defect's lowest form (a form is a relaxed local minimum), at a fixed charge and spin. As for diffusion in equilibrium, the path needn't pass through that form, though a guest that starts there has to get out of it first. The guest may take a host atom's site while that atom stays beside it (within 3.3 Å for the lowest form, unless the path has a lower one, and about 4.7 Å on the way, or 0.3 Å more in the larger cell). It leaves out the energy to form the defect, and any trapping at others. That path is r²SCAN's, for travel in all three dimensions. A rough first look in r²SCAN tried the charges +2, +1 and 0. This one was taken as the lowest of those over part of the gap. It needn't be the stable one at a given Fermi level.", "in_every_method": "The structures are r²SCAN's, in fixed supercells on the host's r²SCAN lattice, and the other methods' values are at those. A method shares the doubts of those that it builds on. There is no zero-point, thermal or spin–orbit term, and the two functionals have no added dispersion term. The number of unpaired electrons is held.", "check_against_measurements": "The measured barriers were of guests and vacancies, mostly in silicon, all under 2.1 eV, and none of a halogen. RPA+ and CCSD(T) came no nearer than r²SCAN. The search can miss a lower form or path, which no later method would mend, and a measured barrier can include trapping or be along a harder direction.", "methods": [{"method": "r²SCAN", "program": "dft", "how": "Plane-wave PAW DFT, on the host's r²SCAN lattice, with the supercell fixed and all atoms free. Forms were relaxed from many starts and joined by climbing-image elastic bands, in r²SCAN at 420 eV, in 64 sites with 2×2×2 k-points. The search then went on from its low forms and hops in 216 sites with one mean-value k-point. In all it took 211 relaxations and 118 bands in r²SCAN. r²SCAN's barrier is from single points on the deciding structures, at 520 eV with 2×2×2 k-points. Those runs were made earlier, and aren't among the times below.", "known_error": "It missed 20 measured barriers in covalent semiconductors by 0.11 eV on average (at worst 0.75 too low).", "doubts": ["Some of these results are doubtful; see the notes after them."], "barrier_eV": 1.07, "notes_on_the_results": {"doubts": ["The search reached its limit of time before it had tried every likely hop, so a lower path is likelier than usual."]}}, {"method": "HSE06", "program": "dft", "how": "r²SCAN's value, plus the change from r²SCAN to HSE06 in self-consistent single points, in 64 sites at 520 eV with 2×2×2 k-points.", "known_error": "It missed 20 measured barriers in covalent semiconductors by 0.14 eV on average (at worst 0.76 too low).", "barrier_eV": 1.06}, {"method": "RPA+ on r²SCAN's orbitals", "program": "dft", "how": "r²SCAN's value, plus the change from r²SCAN to exact exchange with random-phase correlation and a local short-range correction, evaluated once on r²SCAN's orbitals. That is for the whole cell of 64 sites at 500 eV, without the cores' correlation, at the one k-point (½, ½, 0).", "known_error": "It missed 19 measured barriers in covalent semiconductors by 0.11 eV on average (at worst 0.78 too low). Another k-point moved its change by up to 0.24 eV in a test with a small gap, and by 0.03 or less in four others.", "doubts": ["Some of these results are doubtful; see the notes after them."], "barrier_eV": 1.02, "each_run_with_its_scf": ["23.8 minutes on 32 vCPUs, with 23 GiB", "24.5 minutes on 32 vCPUs, with 23 GiB"], "notes_on_the_results": {"doubts": ["r²SCAN's gap at that k-point is only 0.50 eV in one structure, and the RPA is unsure at small gaps."]}}, {"method": "RPA+ on HSE06's orbitals", "program": "dft", "how": "HSE06's value, plus the change from HSE06 to exact exchange with random-phase correlation and a local short-range correction, evaluated once on HSE06's orbitals. That is for the whole cell of 64 sites at 500 eV, without the cores' correlation, at the one k-point (½, ½, 0).", "known_error": "It missed 20 measured barriers in covalent semiconductors by 0.11 eV on average (at worst 0.77 too low). Other k-points moved its change by up to 0.05 eV in five hops in Si and Ge.", "barrier_eV": 1.04, "each_run_with_its_scf": ["33.6 minutes on 32 vCPUs, with 33 GiB", "34.3 minutes on 32 vCPUs, with 33 GiB"]}, {"method": "CCSD(T) embedded in RPA+", "program": "dft", "how": "The value in RPA+ on HSE06's orbitals, plus the change when coupled cluster with singles, doubles and perturbative triples replaces it for a region around the defect, in the same cell and at the same k-point. It keeps about 8 to 11 virtual natural orbitals for each occupied one, with an MP2 correction for more. The rest of the crystal stays in RPA+.", "known_error": "It missed 20 measured barriers in covalent semiconductors by 0.11 eV on average (at worst 0.73 too low). A larger region or more virtual orbitals moved it by up to 0.03 eV in five simple closed-shell hops.", "why_null": "It wasn't run, since a region of whole shells, with all the nearest neighbours of the atoms that change, would have over about 33 occupied orbitals, the limit that was set for these machines' memory.", "barrier_eV": null}], "structures": {"about": "r²SCAN's places in the smaller cell, in Å, of the atoms near the change, at the minimum and then at the saddle, where like atoms are paired by nearness. The saddle needn't lie beside the minimum, so the arrows needn't show a single hop, and an atom's periodic image may be nearer to the guest than the place that is shown.", "unit_cell_ang": [[5.545, 0.0, 0.0], [0.0, 5.545, 0.0], [0.0, 0.0, 5.545]], "supercell_ang": [[0.0, 0.0, 11.09], [11.09, 0.0, 0.0], [0.0, 11.09, 0.0]], "atoms": ["Ru 0.00 0.00 0.00 → 0.57 0.46 -0.35", "Si 1.41 1.41 1.41 → 1.37 1.53 1.54", "Si 1.41 -1.42 -1.41 → 1.33 -1.51 -1.45", "Ge 2.80 0.00 0.00 → 2.90 -0.01 0.01", "Si -1.41 1.41 -1.41 → -1.43 1.39 -1.38", "Si -1.42 -1.41 1.41 → -1.35 -1.35 1.31", "Ge 0.00 2.80 0.00 → 0.00 2.91 0.05", "Ge 0.00 -0.01 -2.81 → -0.03 -0.06 -2.86", "Ge 0.00 0.00 2.81 → 0.00 0.02 2.79", "Ge 0.00 -2.81 0.00 → -0.02 -2.86 -0.02", "Ge -2.81 0.00 0.00 → -2.83 0.00 -0.02"]}, "run_times": ["r²SCAN single point, in the DFT code, 2 runs (65 atoms): 37 to 63 s each on 16 vCPUs (AMD EPYC).", "HSE06 single point, in the DFT code, 2 runs (65 atoms): 260 to 467 s each on 16 vCPUs (AMD EPYC, Intel Xeon).", "RPA+ single point on r²SCAN's orbitals, in the DFT code, 2 runs (65 atoms): 1,430 to 1,472 s each on 32 vCPUs (AMD EPYC).", "RPA+ single point on HSE06's orbitals, in the DFT code, 2 runs (65 atoms): 2,021 to 2,059 s each on 32 vCPUs (AMD EPYC)."]}